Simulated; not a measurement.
{"material": "Fd-3m TiW(100) [bcc (100)] on Pnma BeAl₂O₄(010)", "family": "metals on semiconductors and insulators", "design": {"substrate": "BeAl2O4", "film": "TiW", "fit": 1}, "method": "One abrupt interface between two stoichiometric slabs in vacuum, at 0 K, with the film strained to the substrate. Indices are on the axes of each space group's standard setting. Each crystal was relaxed beforehand in r²SCAN+rVV10 in VASP. The learned potential PET-MAD ranked its faces and endings, and with D3 chose the arrangement, and but for magnetic metals and some other magnets set the film's thinning and inner displacements and each slab's far face, which DFT holds as they are. r²SCAN+rVV10 in our DFT code (PAW, 480 eV, dipole correction) relaxed up to 6 Å on each side of the interface, and the same atoms of each slab alone, for up to three pairs of endings. The values are those of the pair with the highest work of separation less the cost of its two cuts, which is the potential's less what the bare slabs gain in DFT. Band edges are those of the unstrained bulk crystals in HSE06, plus any spin–orbit shift from r²SCAN in VASP, lined up by the atoms' potentials in each slab's middle, and followed to the interface along any field there.", "check_against_measurements": {"summary": "The barriers were compared with published measurements on 249 pairs, whatever face was measured and with a pair's two barriers related by its measured gap, and were 0.45 eV off for electrons and 0.53 for holes (root mean square), with the largest misses on wide gaps. Their differences between two substrates under one metal beat predicting none, though for electrons only narrowly without the gaps of over 5 eV, but those between two metals on one substrate didn't: they were 0.44 eV off against 0.38, though 70% of those measured at 0.2 eV or more had the right sign. The works were compared with those of 62 pairs, mostly from liquid drops on ceramics or glass and then raised by 28% (the median by which the solid metals' calculated surface energies exceed their liquids' measured surface tensions), and were 0.76 J/m² too high on average, most of all on nitrides, SiC and diamond, and their differences were worse than predicting none (1.04 against 0.54 J/m²). The dipole is unchecked. Where two metals' barriers were calculated to differ by 0.65 eV or more, the measured difference was typically a third of that, so a ranking of metals is the calculation's, and may not hold in real contacts. The 25 electron barriers that were calculated at 0.6 eV or less, with 1.5 eV or more for holes, were 0.5 eV too low on average. About a fifth of the library was added after this comparison: most of its magnets, ordered alloys and semimetals, every crystal of over 24 atoms, and those with Pr, Nd or a noble gas. Eleven electron barriers with those metals, seven of them Cr's, were then 0.77 eV off, or 0.43 without Cr on BN, which was 2.2 eV too low. Three more were stopped unfinished.", "properties": {"electron barrier": {"bar": "missed, with an error in a change of substrate of 0.63 eV, against a bar of 0.40 and 1.31 for predicting no change", "least_change_taken_as_resolved": "0.65 eV"}, "hole barrier": {"bar": "missed, with an error in a change of substrate of 0.80 eV, against a bar of 0.40 and 1.71 for predicting no change", "least_change_taken_as_resolved": "0.8 eV"}}, "failed": {"a barrier's change between two metals on one substrate": "an error of 0.44 eV, against a bar of 0.40 and 0.38 for predicting no change", "work of separation": "an error in a change of 1.04 J/m², against a bar of 0.45 and 0.54 for predicting no change"}}, "known_limit": "Against measurements of liquid metals on crystals with a gap, this method's works of separation did worse than predicting no change. They are those of ideal, clean faces, and can be many times the measured ones, above all on diamond, SiC and nitrides.", "warnings": ["Only those faces of BeAl₂O₄ that have small cells were tried, so it may have one of lower energy.", "TiW is a small ordered cell, which stands for a crystal whose mixed atoms are usually disordered.", "Nothing tests how far the two crystals would react in time, or whether this interface could be grown. Other faces, endings or oxygen contents can give very different values."], "caution": "Some of these results are doubtful; see the notes after them.", "substrate": {"formula": "BeAl2O4", "space_group": "Pnma", "lattice_lengths_A": [9.377, 5.46, 4.415], "face": "(010)", "cells_in_the_ending": 1, "outer_planes_before_relaxing": "AlO₂, Be₂Al₂O₄ at 1.4 Å, Al₂O₄ at 2.8 Å (the cut goes through a plane of Al₂O₄, and leaves it partly filled, with AlO₂)", "on_the_relaxed_bare_face": "each element's outermost atom lies at a depth of 0.0 Å for O, 0.2 Å for Al and 1.4 Å for Be", "hse06_gap_eV": 8.41, "r2scan_rvv10_gap_without_spin_orbit_coupling_eV": 7.38, "spin_orbit_coupling_included": false, "bare_ionisation_energy_eV": 8.81, "bare_electron_affinity_eV": 0.41}, "film": {"formula": "TiW", "space_group": "Fd-3m", "lattice_lengths_A": [6.341, 6.341, 6.341], "face": "(100)", "cells_in_the_ending": 1, "outer_planes_before_relaxing": "TiW, TiW at 1.6 Å", "on_the_relaxed_bare_face": "each element's outermost atom lies at a depth of 0.0 Å for Ti and 0.3 Å for W", "note": "The lattice lengths are the unstrained crystal's, and the bare levels the strained film's.", "bare_work_function_eV": 3.78}, "fit": "2 cells of TiW(100) on 1 of BeAl₂O₄(010), with [011] along [001], in 41.4 Å² and 116 atoms; the film is strained by +4.6% and −1.5% in the plane and −1.9% along its normal", "values": {"electron_barrier_eV": 3.3, "hole_barrier_eV": 5.1, "work_of_separation_J_per_m2": 2.08, "shortest_distance_across_A": 1.98, "interface_dipole_eV": 0.08}, "standard_errors": {}, "definitions": {"electron_barrier_eV": "The substrate's conduction edge less the Fermi level.", "hole_barrier_eV": "The Fermi level less the substrate's valence edge.", "work_of_separation_J_per_m2": "The energy to part the interface into two relaxed slabs, with the film still strained.", "shortest_distance_across_A": "The shortest distance between an atom of the substrate and one of the film.", "interface_dipole_eV": "How far joining raises the film's levels against the substrate's, from where a common vacuum level puts them."}, "search": ["the learned potential PET-MAD, with D3's dispersion, relaxed 32 placings, and has a work of separation of 2.36 J/m² for this one", "BeAl₂O₄ ends, before relaxing and in one cell of its face, in AlO₂, Be₂Al₂O₄ at 1.4 Å, Al₂O₄ at 2.8 Å (the cut goes through a plane of Al₂O₄, and leaves it partly filled, with AlO₂)", "TiW ends, before relaxing and in one cell of its face, in TiW, TiW at 1.6 Å", "TiW's indices are on its ordered cell's axes, and its (100) is the (100) face of its parent bcc"], "other_endings": [], "bonding": "shortest distance across 1.98 Å (Ti–O, the film's atom first); contacts within 1.17 times their covalent radii and 0.7 Å of both atoms' shortest: Ti–O 7.2 per nm² at 1.98–2.35 Å, W–O 4.8 per nm² at 2.07–2.28 Å, Ti–Be 2.4 per nm² at 2.66 Å, W–Al 7.2 per nm² at 2.72–2.96 Å, W–Be 2.4 per nm² at 2.77 Å", "structure": {"cell_A": [[4.415, 0.0, 0.0], [0.0, 9.377, 0.0], [0.0, 0.0, 43.2]], "symbols": "O Al O Be Be Al Al O O O O O O Al Al O O Be Be Al Al O O O O O O Al Al O O Be Be Al Al O O O O O O Al Al O O Be Be Al Al O O O O O O Al Al O O Be Be Al Al O O O O O O Al Al O O Be Be Al Al O O O O O Al O Ti W Ti W Ti W Ti W Ti W Ti W Ti W Ti W Ti W Ti W Ti W Ti W Ti W Ti W Ti W Ti W", "substrate_atoms": 84, "positions_from_the_learned_potential_A": [[3.26, 8.02, 7.28], [4.34, 9.31, 7.52], [0.93, 1.44, 7.47], [1.86, 0.81, 8.65], [0.14, 5.35, 8.86], [0.09, 2.46, 8.87], [2.44, 7.3, 8.72], [3.4, 0.89, 8.78], [3.1, 5.62, 8.64], [0.89, 4.02, 8.69], [1.14, 8.68, 8.74], [1.04, 6.22, 9.87], [1.13, 1.48, 10.04], [2.17, 4.67, 9.9], [0.0, 9.36, 10.13], [3.3, 3.14, 10.14], [3.3, 7.87, 10.21], [2.51, 8.52, 11.47], [4.1, 3.85, 11.42], [0.03, 6.8, 11.41], [2.19, 2.15, 11.46], [0.95, 8.51, 11.46], [1.26, 3.85, 11.41], [3.34, 5.31, 11.4], [3.27, 0.64, 11.47], [3.28, 7.85, 12.71], [3.34, 3.16, 12.71], [0.0, 0.0, 12.8], [2.21, 4.69, 12.8], [1.13, 1.53, 12.88], [1.07, 6.22, 12.88], [1.92, 0.87, 14.16], [0.29, 5.56, 14.16], [4.39, 2.56, 14.16], [2.23, 7.24, 14.16], [3.47, 0.85, 14.16], [3.15, 5.54, 14.16], [1.07, 4.06, 14.16], [1.14, 8.75, 14.16], [1.07, 6.22, 15.44], [1.13, 1.53, 15.44], [2.21, 4.69, 15.53], [0.0, 0.0, 15.53], [3.34, 3.16, 15.61], [3.28, 7.85, 15.61], [2.5, 8.51, 16.89], [4.12, 3.82, 16.89], [0.02, 6.82, 16.89], [2.18, 2.13, 16.89], [0.94, 8.53, 16.89], [1.27, 3.84, 16.89], [3.35, 5.32, 16.89], [3.27, 0.63, 16.89], [3.28, 7.85, 18.18], [3.34, 3.16, 18.18], [0.0, 0.0, 18.26], [2.21, 4.69, 18.26], [1.13, 1.53, 18.34], [1.07, 6.22, 18.34], [1.91, 0.82, 19.62], [0.3, 5.57, 19.6], [0.0, 2.55, 19.55], [2.23, 7.26, 19.64], [3.48, 0.83, 19.67], [3.16, 5.56, 19.61], [1.07, 4.07, 19.61], [1.14, 8.75, 19.67], [1.08, 6.24, 20.87], [1.13, 1.52, 20.91], [2.21, 4.73, 20.95], [4.4, 0.0, 21.12], [3.37, 3.18, 20.95], [3.26, 7.85, 21.18], [2.47, 8.57, 22.55], [4.17, 3.8, 22.26], [0.04, 6.86, 22.33], [2.34, 2.18, 22.09], [0.89, 8.55, 22.51], [1.3, 3.79, 22.3], [3.43, 5.28, 22.28], [3.21, 0.64, 22.46], [3.29, 3.07, 23.4], [2.32, 4.72, 23.66], [1.2, 6.14, 23.59], [2.44, 4.95, 35.92], [0.22, 2.6, 35.67], [2.43, 2.6, 34.38], [0.22, 4.95, 34.37], [0.22, 2.6, 32.81], [2.43, 4.95, 32.77], [0.22, 4.95, 31.22], [2.43, 2.6, 31.23], [2.43, 4.96, 29.7], [0.22, 2.59, 29.68], [2.44, 2.58, 28.1], [0.22, 4.96, 28.16], [0.28, 2.55, 26.51], [2.42, 4.93, 26.59], [0.21, 5.43, 25.16], [2.61, 2.58, 25.32], [2.44, 0.26, 35.92], [0.22, 7.29, 35.67], [2.43, 7.29, 34.38], [0.22, 0.26, 34.37], [0.22, 7.29, 32.81], [2.43, 0.26, 32.77], [0.22, 0.26, 31.22], [2.43, 7.29, 31.23], [2.43, 0.24, 29.69], [0.22, 7.3, 29.68], [2.44, 7.31, 28.1], [0.21, 0.26, 28.12], [0.23, 7.44, 26.62], [2.41, 0.24, 26.47], [4.28, 9.3, 24.38], [2.45, 7.32, 25.02]], "relaxed_positions_A": [[3.26, 8.02, 7.28], [4.34, 9.31, 7.52], [0.93, 1.44, 7.47], [1.86, 0.81, 8.65], [0.14, 5.35, 8.86], [0.09, 2.46, 8.87], [2.44, 7.3, 8.72], [3.4, 0.89, 8.78], [3.1, 5.62, 8.64], [0.89, 4.02, 8.69], [1.14, 8.68, 8.74], [1.04, 6.22, 9.87], [1.13, 1.48, 10.04], [2.17, 4.67, 9.9], [0.0, 9.36, 10.13], [3.3, 3.14, 10.14], [3.3, 7.87, 10.21], [2.51, 8.52, 11.47], [4.1, 3.85, 11.42], [0.03, 6.8, 11.41], [2.19, 2.15, 11.46], [0.95, 8.51, 11.46], [1.26, 3.85, 11.41], [3.34, 5.31, 11.4], [3.27, 0.64, 11.47], [3.28, 7.85, 12.71], [3.34, 3.16, 12.71], [0.0, 0.0, 12.8], [2.21, 4.69, 12.8], [1.13, 1.53, 12.88], [1.07, 6.22, 12.88], [1.92, 0.87, 14.16], [0.29, 5.56, 14.16], [4.39, 2.56, 14.16], [2.23, 7.24, 14.16], [3.47, 0.85, 14.16], [3.15, 5.54, 14.16], [1.07, 4.06, 14.16], [1.14, 8.75, 14.16], [1.07, 6.22, 15.44], [1.13, 1.53, 15.44], [2.21, 4.69, 15.53], [0.0, 0.0, 15.53], [3.34, 3.16, 15.61], [3.28, 7.85, 15.61], [2.5, 8.51, 16.89], [4.12, 3.82, 16.89], [0.02, 6.82, 16.89], [2.18, 2.13, 16.89], [0.94, 8.53, 16.89], [1.27, 3.84, 16.89], [3.35, 5.32, 16.89], [3.27, 0.63, 16.89], [3.28, 7.85, 18.18], [3.34, 3.16, 18.18], [0.0, 0.0, 18.26], [2.21, 4.69, 18.26], [1.13, 1.53, 18.34], [1.07, 6.22, 18.34], [1.91, 0.82, 19.63], [0.3, 5.57, 19.6], [-0.0, 2.55, 19.57], [2.24, 7.26, 19.66], [3.47, 0.83, 19.65], [3.16, 5.56, 19.61], [1.07, 4.06, 19.61], [1.13, 8.75, 19.66], [1.08, 6.24, 20.87], [1.12, 1.53, 20.91], [2.21, 4.72, 20.97], [4.39, 0.01, 21.13], [3.37, 3.18, 20.95], [3.26, 7.85, 21.17], [2.46, 8.57, 22.57], [4.17, 3.81, 22.27], [0.04, 6.86, 22.32], [2.33, 2.18, 22.11], [0.89, 8.55, 22.5], [1.29, 3.8, 22.3], [3.42, 5.29, 22.3], [3.21, 0.64, 22.45], [3.3, 3.05, 23.41], [2.31, 4.74, 23.7], [1.18, 6.15, 23.59], [2.44, 4.92, 35.93], [0.22, 2.58, 35.69], [2.43, 2.58, 34.4], [0.23, 4.92, 34.38], [0.22, 2.58, 32.83], [2.43, 4.92, 32.79], [0.23, 4.92, 31.24], [2.43, 2.58, 31.25], [2.43, 4.93, 29.73], [0.22, 2.58, 29.72], [2.45, 2.59, 28.13], [0.23, 4.96, 28.15], [0.32, 2.54, 26.46], [2.43, 4.9, 26.59], [0.22, 5.52, 25.21], [2.63, 2.56, 25.31], [2.44, 0.24, 35.93], [0.22, 7.26, 35.69], [2.43, 7.26, 34.4], [0.23, 0.23, 34.38], [0.22, 7.27, 32.83], [2.43, 0.23, 32.79], [0.23, 0.23, 31.24], [2.43, 7.26, 31.25], [2.43, 0.21, 29.66], [0.23, 7.27, 29.72], [2.42, 7.24, 28.1], [0.22, 0.26, 28.14], [0.21, 7.48, 26.67], [2.4, 0.25, 26.54], [4.26, 9.25, 24.41], [2.43, 7.36, 25.06]], "largest_force_eV_per_A": 0.055}, "notes_on_the_results": {"warnings": ["BeAl₂O₄'s bare levels, and so the dipole, are those of its partly filled plane, and may be far from a real surface's. So may the line-up, where the crystals hardly bond."]}, "run_times": ["structure search with the learned potential PET-MAD and D3 (116 atoms): 379 s on 16 vCPUs (AMD EPYC).", "r²SCAN+rVV10 potentials and edges of a bulk crystal in our DFT code (28 atoms): 4 s on 16 vCPUs (AMD EPYC).", "HSE06 band edges of a bulk crystal in our DFT code (28 atoms): 11 s on 16 vCPUs (AMD EPYC).", "r²SCAN+rVV10 relaxation of a slab in our DFT code, 3 runs (32 to 116 atoms): 53 to 293 s each on 16 vCPUs (Intel Xeon).", "r²SCAN+rVV10 single point of a slab in our DFT code, 3 runs (32 to 116 atoms): 41 to 294 s each on 16 vCPUs (Intel Xeon)."]}